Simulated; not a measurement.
{"series": "Adsorption of Hf(NMe2)4 on monoclinic HfO₂(-111)", "what_changes": "how the surface is ended", "about": "These values are gathered from the members' own records, and the series may have further members that aren't given here. A pair of members is compared in the methods that have both. The methods disagree on it if two put it in opposite orders, each by more than any stated margin, and it's otherwise too close to tell if one is within that margin. Signs are counted likewise. A percentage is null where the mean size is within the margin. Agreement between methods doesn't show that they're right.", "quantities": [{"quantity": "adsorption energy, in eV", "methods_and_checks": ["Plane-wave PAW DFT, with one adsorbate in a periodic slab's cell. A learned potential proposed the poses, r²SCAN+rVV10 relaxed the best, and the other functionals took its lowest structure, which they relaxed again on metals and left as it was elsewhere, so another form may be lower in them. Each value is for the lowest structure found in which the adsorbate stays whole, counted from the clean slab and the free adsorbate, and is negative for binding. A member that reacted in every start, or in effect in its lowest structure, is missing. Reactions weren't searched for and no barrier was calculated, so a member with no remark on a lower product may be only metastable too. Members can also differ in their cell, as each one's coverage shows, and unlike surfaces in their slab's thickness and in how fully they're ended."], "members": [{"member": "bare monoclinic HfO₂(-111)", "note": "0.8 per nm²; Hf bonded to the surface's O at 2.17 Å; its class is unchecked against measurements", "r²SCAN+rVV10": -3.91, "rev-vdW-DF2": -3.16, "RPBE-D3": -3.05, "HSE06-D3": -4.05, "ωB97M-V": -4.24}, {"member": "chlorinated monoclinic HfO₂(-111), with 2.3 terminal Cl and 6.9 bridging Cl per nm²", "note": "0.8 per nm²; no bond to the surface; its class is unchecked against measurements", "r²SCAN+rVV10": -0.72, "rev-vdW-DF2": -0.62, "RPBE-D3": -0.72, "HSE06-D3": -0.9, "ωB97M-V": -0.83}, {"member": "fluorinated monoclinic HfO₂(-111), with 18.3 F per nm²", "note": "0.8 per nm²; N bonded to the surface's Hf at 2.19 Å, with 2 Hf–O and 2 Hf–F bonds of the slab opened; counted from a metastable form of the clean slab; its class is unchecked against measurements", "r²SCAN+rVV10": -2.59, "rev-vdW-DF2": -2.04, "RPBE-D3": -1.93, "HSE06-D3": -2.54, "ωB97M-V": -2.75}, {"member": "hydroxylated monoclinic HfO₂(-111), with 2.3 terminal OH and 2.3 bridging OH per nm²", "note": "0.8 per nm²; Hf bonded to the surface's O at 2.14 Å, hydrogen-bonded; the search also met a lower product of a reaction, at -4.08 eV in r²SCAN+rVV10; its class is unchecked against measurements", "r²SCAN+rVV10": -3.12, "rev-vdW-DF2": -2.4, "RPBE-D3": -2.38, "HSE06-D3": -3.15, "ωB97M-V": -3.34}, {"member": "hydroxylated monoclinic HfO₂(-111), with 2.3 terminal OH, 2.3 bridging OH and 2.3 H₂O per nm²", "note": "0.8 per nm²; Hf bonded to the surface's O at 2.34 Å, with 1 Hf–O bond of the slab opened; the search also met a lower product of a reaction, at -4.08 eV in r²SCAN+rVV10; its class is unchecked against measurements", "r²SCAN+rVV10": -1.74, "rev-vdW-DF2": -1.21, "RPBE-D3": -1.37, "HSE06-D3": -1.81, "ωB97M-V": -1.85}], "agreement": {"margin": 0.05, "all methods": {"on_each_member's_sign": {"agree": 5, "disagree": 0}, "on_each_pair's_order": {"agree": 10, "disagree": 0}}, "rev-vdW-DF2 against r²SCAN+rVV10": {"on_each_member's_sign": {"agree": 5, "disagree": 0}, "on_each_pair's_order": {"agree": 10, "disagree": 0}, "mean_difference": 0.53, "mean_absolute_difference_as_percent_of_the_mean_size": 21.9, "mean_absolute_difference_in_changes_between_members_as_percent_of_their_mean_size": 19.2}, "RPBE-D3 against r²SCAN+rVV10": {"on_each_member's_sign": {"agree": 5, "disagree": 0}, "on_each_pair's_order": {"agree": 10, "disagree": 0}, "mean_difference": 0.526, "mean_absolute_difference_as_percent_of_the_mean_size": 21.8, "mean_absolute_difference_in_changes_between_members_as_percent_of_their_mean_size": 26.9}, "HSE06-D3 against r²SCAN+rVV10": {"on_each_member's_sign": {"agree": 5, "disagree": 0}, "on_each_pair's_order": {"agree": 10, "disagree": 0}, "mean_difference": -0.074, "mean_absolute_difference_as_percent_of_the_mean_size": 3.9, "mean_absolute_difference_in_changes_between_members_as_percent_of_their_mean_size": 7.3}, "ωB97M-V against r²SCAN+rVV10": {"on_each_member's_sign": {"agree": 5, "disagree": 0}, "on_each_pair's_order": {"agree": 10, "disagree": 0}, "mean_difference": -0.186, "mean_absolute_difference_as_percent_of_the_mean_size": 7.7, "mean_absolute_difference_in_changes_between_members_as_percent_of_their_mean_size": 7.1}}}]}